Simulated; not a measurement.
{"material": "Pnnm NiSb₂(101) on F-43m ScPdSb(100)", "family": "metals on semiconductors and insulators", "design": {"substrate": "ScPdSb", "film": "NiSb2", "fit": 1}, "method": "One abrupt interface between two stoichiometric slabs in vacuum, at 0 K, with the film strained to the substrate. Indices are on the axes of each space group's standard setting. Each crystal was relaxed beforehand in r²SCAN+rVV10 in VASP. The learned potential PET-MAD ranked its faces and endings, and with D3 chose the arrangement, and but for magnetic metals and some other magnets set the film's thinning and inner displacements and each slab's far face, which DFT holds as they are. r²SCAN+rVV10 in our DFT code (PAW, 480 eV, dipole correction) relaxed up to 6 Å on each side of the interface, and the same atoms of each slab alone, for up to three pairs of endings. The values are those of the pair with the highest work of separation less the cost of its two cuts, which is the potential's less what the bare slabs gain in DFT. Band edges are those of the unstrained bulk crystals in HSE06, plus any spin–orbit shift from r²SCAN in VASP, lined up by the atoms' potentials in each slab's middle, and followed to the interface along any field there.", "check_against_measurements": {"summary": "The barriers were compared with published measurements on 249 pairs, whatever face was measured and with a pair's two barriers related by its measured gap, and were 0.45 eV off for electrons and 0.53 for holes (root mean square), with the largest misses on wide gaps. Their differences between two substrates under one metal beat predicting none, though for electrons only narrowly without the gaps of over 5 eV, but those between two metals on one substrate didn't: they were 0.44 eV off against 0.38, though 70% of those measured at 0.2 eV or more had the right sign. The works were compared with those of 62 pairs, mostly from liquid drops on ceramics or glass and then raised by 28% (the median by which the solid metals' calculated surface energies exceed their liquids' measured surface tensions), and were 0.76 J/m² too high on average, most of all on nitrides, SiC and diamond, and their differences were worse than predicting none (1.04 against 0.54 J/m²). The dipole is unchecked. Where two metals' barriers were calculated to differ by 0.65 eV or more, the measured difference was typically a third of that, so a ranking of metals is the calculation's, and may not hold in real contacts. The 25 electron barriers that were calculated at 0.6 eV or less, with 1.5 eV or more for holes, were 0.5 eV too low on average. About a fifth of the library was added after this comparison: most of its magnets, ordered alloys and semimetals, every crystal of over 24 atoms, and those with Pr, Nd or a noble gas. Eleven electron barriers with those metals, seven of them Cr's, were then 0.77 eV off, or 0.43 without Cr on BN, which was 2.2 eV too low. Three more were stopped unfinished.", "properties": {"electron barrier": {"bar": "missed, with an error in a change of substrate of 0.63 eV, against a bar of 0.40 and 1.31 for predicting no change", "least_change_taken_as_resolved": "0.65 eV"}, "hole barrier": {"bar": "missed, with an error in a change of substrate of 0.80 eV, against a bar of 0.40 and 1.71 for predicting no change", "least_change_taken_as_resolved": "0.8 eV"}}, "failed": {"a barrier's change between two metals on one substrate": "an error of 0.44 eV, against a bar of 0.40 and 0.38 for predicting no change", "work of separation": "an error in a change of 1.04 J/m², against a bar of 0.45 and 0.54 for predicting no change"}}, "known_limit": "Against measurements of liquid metals on crystals with a gap, this method's works of separation did worse than predicting no change. They are those of ideal, clean faces, and can be many times the measured ones, above all on diamond, SiC and nitrides. Our DFT code often warns that a k-mesh, which is shifted off Γ, lacks the crystal's symmetry. For 107 bulk crystals with that warning, the HSE06 gaps were within 0.1 eV of VASP's. Its effect on the slabs is untested.", "warnings": ["Nothing tests how far the two crystals would react in time, or whether this interface could be grown. Other faces, endings or oxygen contents can give very different values."], "caution": "Some of these results are doubtful; see the notes after them.", "substrate": {"formula": "ScPdSb", "space_group": "F-43m", "lattice_lengths_A": [6.328, 6.328, 6.328], "face": "(100)", "cells_in_the_ending": 2, "outer_planes_before_relaxing": "Pd, Sc₂Sb₂ at 1.6 Å", "on_the_relaxed_bare_face": "each element's outermost atom lies at a depth of 0.0 Å for Pd, 1.1 Å for Sb and 1.3 Å for Sc", "hse06_gap_eV": 0.4, "r2scan_rvv10_gap_without_spin_orbit_coupling_eV": 0.33, "spin_orbit_coupling_included": true, "bare_ionisation_energy_eV": 3.82, "bare_electron_affinity_eV": 3.42}, "film": {"formula": "NiSb2", "space_group": "Pnnm", "lattice_lengths_A": [5.172, 6.294, 3.848], "face": "(101)", "cells_in_the_ending": 1, "outer_planes_before_relaxing": "Sb₂, Ni₂ at 0.7 Å, Sb₂ at 1.4 Å", "on_the_relaxed_bare_face": "each element's outermost atom lies at a depth of 0.0 Å for Sb and 0.8 Å for Ni", "note": "The lattice lengths are the unstrained crystal's, and the bare levels the strained film's.", "bare_work_function_eV": 4.72}, "fit": "1 cell of NiSb₂(101) on 2 of ScPdSb(100), with [10-1] along [001], in 40.0 Å² and 66 atoms; the film is strained by +0.5% and −1.8% in the plane and +0.5% along its normal", "values": {"electron_barrier_eV": 0.45, "hole_barrier_eV": -0.05, "work_of_separation_J_per_m2": 1.56, "shortest_distance_across_A": 2.7, "interface_dipole_eV": 0.85}, "standard_errors": {}, "definitions": {"electron_barrier_eV": "The substrate's conduction edge less the Fermi level.", "hole_barrier_eV": "The Fermi level less the substrate's valence edge.", "work_of_separation_J_per_m2": "The energy to part the interface into two relaxed slabs, with the film still strained.", "shortest_distance_across_A": "The shortest distance between an atom of the substrate and one of the film.", "interface_dipole_eV": "How far joining raises the film's levels against the substrate's, from where a common vacuum level puts them."}, "search": ["the learned potential PET-MAD, with D3's dispersion, relaxed 32 placings, and has a work of separation of 1.85 J/m² for this one", "ScPdSb(100) is made neutral by a partly filled outer plane, and ends, before relaxing and in 2 cells of its face, in Pd, Sc₂Sb₂ at 1.6 Å", "NiSb₂ ends, before relaxing and in one cell of its face, in Sb₂, Ni₂ at 0.7 Å, Sb₂ at 1.4 Å"], "other_endings": [], "bonding": "shortest distance across 2.70 Å (Sb–Pd, the film's atom first); contacts within 1.17 times their covalent radii and 0.7 Å of both atoms' shortest: Sb–Pd 5.0 per nm² at 2.70–2.72 Å, Ni–Pd 5.0 per nm² at 2.79–2.91 Å, Ni–Sc 5.0 per nm² at 2.98–3.02 Å, Sb–Sb 5.0 per nm² at 3.04–3.18 Å, Sb–Sc 7.5 per nm² at 3.12–3.37 Å", "structure": {"cell_A": [[4.475, 4.475, 0.0], [-4.475, 4.475, 0.0], [0.0, 0.0, 48.0]], "symbols": "Pd Sc Sb Sc Sb Pd Pd Sc Sb Sc Sb Pd Pd Sc Sb Sc Sb Pd Pd Sc Sb Sc Sb Pd Pd Sc Sb Sc Sb Pd Pd Sc Sb Sc Sb Pd Pd Sc Sb Sc Sb Pd Sb Sb Ni Ni Sb Sb Sb Sb Ni Ni Sb Sb Sb Sb Ni Ni Sb Sb Sb Sb Ni Ni Sb Sb", "substrate_atoms": 42, "positions_from_the_learned_potential_A": [[-2.23, 4.47, 7.43], [4.4, 4.48, 8.69], [2.24, 6.57, 8.54], [0.07, 4.47, 8.7], [2.24, 2.37, 8.54], [-0.0, 6.71, 10.22], [0.0, 2.24, 10.22], [2.24, 2.24, 11.76], [-0.0, 4.47, 11.79], [2.24, 6.71, 11.76], [0.0, 8.95, 11.79], [-2.24, 4.47, 13.35], [2.24, 4.47, 13.35], [-4.47, 4.47, 14.93], [2.24, 6.71, 14.93], [0.0, 4.47, 14.93], [-2.24, 6.71, 14.93], [-0.0, 6.71, 16.51], [0.0, 2.24, 16.51], [-2.24, 6.71, 18.09], [0.0, 4.47, 18.09], [-2.24, 2.24, 18.09], [-4.47, 4.47, 18.09], [-2.24, 4.47, 19.67], [2.24, 4.47, 19.67], [-4.47, 4.47, 21.26], [-2.24, 2.24, 21.26], [0.0, 4.47, 21.26], [-2.24, 6.71, 21.26], [0.0, 6.71, 22.84], [0.0, 2.24, 22.84], [-2.24, 6.7, 24.38], [-0.0, 4.48, 24.42], [-2.23, 2.24, 24.39], [-0.0, 8.94, 24.42], [-2.24, 4.5, 25.99], [2.23, 4.42, 25.99], [-0.02, 8.78, 27.7], [2.16, 6.69, 27.44], [-0.05, 4.66, 27.69], [2.03, 2.24, 27.51], [-0.15, 2.24, 29.03], [1.16, 2.46, 40.57], [2.52, 5.57, 40.57], [0.34, 4.68, 39.75], [0.27, 0.27, 39.76], [-0.72, 6.94, 39.35], [-1.95, 3.69, 39.35], [-0.23, 1.01, 37.47], [1.07, 4.19, 37.47], [-1.19, 3.24, 36.86], [-1.17, 7.69, 36.86], [-2.16, 5.46, 36.15], [1.05, 6.73, 36.15], [2.7, 3.9, 34.46], [-0.51, 2.64, 34.45], [1.73, 6.13, 33.75], [-2.75, 6.13, 33.75], [-3.75, 3.89, 33.1], [-0.51, 5.14, 33.08], [1.26, 2.38, 31.31], [2.41, 5.52, 31.31], [0.18, 4.58, 30.64], [-4.31, 4.57, 30.67], [-0.68, 6.8, 29.95], [-2.07, 3.7, 30.21]], "relaxed_positions_A": [[-2.23, 4.47, 7.43], [4.4, 4.48, 8.69], [2.24, 6.57, 8.54], [0.07, 4.47, 8.7], [2.24, 2.37, 8.54], [-0.0, 6.71, 10.22], [0.0, 2.24, 10.22], [2.24, 2.24, 11.76], [-0.0, 4.47, 11.79], [2.24, 6.71, 11.76], [0.0, 8.95, 11.79], [-2.24, 4.47, 13.35], [2.24, 4.47, 13.35], [-4.47, 4.47, 14.93], [2.24, 6.71, 14.93], [0.0, 4.47, 14.93], [-2.24, 6.71, 14.93], [0.0, 6.71, 16.51], [0.0, 2.24, 16.51], [-2.24, 6.71, 18.09], [0.0, 4.47, 18.09], [-2.24, 2.24, 18.09], [-4.47, 4.47, 18.09], [-2.24, 4.47, 19.67], [2.24, 4.47, 19.67], [-4.47, 4.47, 21.26], [-2.24, 2.24, 21.26], [0.0, 4.47, 21.26], [-2.24, 6.71, 21.26], [0.0, 6.71, 22.84], [0.0, 2.24, 22.84], [-2.23, 6.71, 24.39], [0.0, 4.48, 24.43], [-2.23, 2.23, 24.39], [-0.01, 8.95, 24.43], [-2.24, 4.49, 25.97], [2.23, 4.42, 25.99], [-0.0, 8.8, 27.74], [2.15, 6.69, 27.44], [-0.06, 4.63, 27.72], [2.06, 2.23, 27.51], [-0.15, 2.25, 29.0], [1.18, 2.47, 40.64], [2.54, 5.58, 40.64], [0.36, 4.69, 39.82], [0.28, 0.29, 39.83], [-0.7, 6.95, 39.42], [-1.93, 3.7, 39.42], [-0.21, 1.02, 37.54], [1.09, 4.2, 37.54], [-1.18, 3.26, 36.93], [-1.15, 7.71, 36.93], [-2.14, 5.47, 36.22], [1.06, 6.74, 36.22], [2.71, 3.91, 34.52], [-0.51, 2.66, 34.51], [1.73, 6.13, 33.83], [-2.75, 6.14, 33.82], [-3.74, 3.88, 33.15], [-0.52, 5.17, 33.13], [1.22, 2.35, 31.35], [2.4, 5.51, 31.37], [0.16, 4.58, 30.73], [-4.32, 4.55, 30.71], [-0.71, 6.8, 30.02], [-2.07, 3.68, 30.25]], "largest_force_eV_per_A": 0.016}, "notes_on_the_results": {"warnings": ["ScPdSb's bare levels, and so the dipole, are those of its partly filled plane, and may be far from a real surface's. So may the line-up, where the crystals hardly bond.", "A negative barrier's size isn't reliable, since the edges were corrected after the charge had settled, and the k-mesh misses the band's extremum. It means that there is little or no barrier, and that the other is about the gap."]}, "run_times": ["structure search with the learned potential PET-MAD and D3 (66 atoms): 111 s on 16 vCPUs (AMD EPYC).", "r²SCAN+rVV10 potentials and edges of a bulk crystal in our DFT code (3 atoms): 10 s on 16 vCPUs (Intel Xeon).", "HSE06 band edges of a bulk crystal in our DFT code (3 atoms): 9 s on 16 vCPUs (AMD EPYC).", "r²SCAN+rVV10 relaxation of a slab in our DFT code, 3 runs (24 to 66 atoms): 70 to 439 s each on 16 vCPUs (AMD EPYC, Intel Xeon).", "r²SCAN+rVV10 single point of a slab in our DFT code, 3 runs (24 to 66 atoms): 61 to 256 s each on 16 vCPUs (Intel Xeon)."]}